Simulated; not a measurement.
{"material": "Fm-3m YB₁₂(110) on Fm-3m PbSe(110)", "family": "metals on semiconductors and insulators", "design": {"substrate": "PbSe", "film": "YB12", "fit": 1}, "method": "One abrupt interface between two stoichiometric slabs in vacuum, at 0 K, with the film strained to the substrate. Indices are on the axes of each space group's standard setting. Each crystal was relaxed beforehand in r²SCAN+rVV10 in VASP. The learned potential PET-MAD ranked its faces and endings, and with D3 chose the arrangement, and but for magnetic metals and some other magnets set the film's thinning and inner displacements and each slab's far face, which DFT holds as they are. r²SCAN+rVV10 in our DFT code (PAW, 480 eV, dipole correction) relaxed up to 6 Å on each side of the interface, and the same atoms of each slab alone, for up to three pairs of endings. The values are those of the pair with the highest work of separation less the cost of its two cuts, which is the potential's less what the bare slabs gain in DFT. Band edges are those of the unstrained bulk crystals in HSE06, plus any spin–orbit shift, lined up by the atoms' potentials in each slab's middle, and followed to the interface along any field there. The spin–orbit shifts of PbSe are HSE06's own, on that build. They're how far the whole zone's edges move, against the mean potential, when the coupling is turned on.", "check_against_measurements": {"summary": "The barriers were compared with published measurements on 249 pairs, whatever face was measured and with a pair's two barriers related by its measured gap, and were 0.45 eV off for electrons and 0.53 for holes (root mean square), with the largest misses on wide gaps. Their differences between two substrates under one metal beat predicting none, though for electrons only narrowly without the gaps of over 5 eV, but those between two metals on one substrate didn't: they were 0.44 eV off against 0.38, though 70% of those measured at 0.2 eV or more had the right sign. The works were compared with those of 62 pairs, mostly from liquid drops on ceramics or glass and then raised by 28% (the median by which the solid metals' calculated surface energies exceed their liquids' measured surface tensions), and were 0.76 J/m² too high on average, most of all on nitrides, SiC and diamond, and their differences were worse than predicting none (1.04 against 0.54 J/m²). The dipole is unchecked. Where two metals' barriers were calculated to differ by 0.65 eV or more, the measured difference was typically a third of that, so a ranking of metals is the calculation's, and may not hold in real contacts. The 25 electron barriers that were calculated at 0.6 eV or less, with 1.5 eV or more for holes, were 0.5 eV too low on average. About a fifth of the library was added after this comparison: most of its magnets, ordered alloys and semimetals, every crystal of over 24 atoms, and those with Pr, Nd or a noble gas. Eleven electron barriers with those metals, seven of them Cr's, were then 0.77 eV off, or 0.43 without Cr on BN, which was 2.2 eV too low. Three more were stopped unfinished.", "properties": {"electron barrier": {"bar": "missed, with an error in a change of substrate of 0.63 eV, against a bar of 0.40 and 1.31 for predicting no change", "least_change_taken_as_resolved": "0.65 eV"}, "hole barrier": {"bar": "missed, with an error in a change of substrate of 0.80 eV, against a bar of 0.40 and 1.71 for predicting no change", "least_change_taken_as_resolved": "0.8 eV"}}, "failed": {"a barrier's change between two metals on one substrate": "an error of 0.44 eV, against a bar of 0.40 and 0.38 for predicting no change", "work of separation": "an error in a change of 1.04 J/m², against a bar of 0.45 and 0.54 for predicting no change"}}, "known_limit": "Against measurements of liquid metals on crystals with a gap, this method's works of separation did worse than predicting no change. They are those of ideal, clean faces, and can be many times the measured ones, above all on diamond, SiC and nitrides. Our DFT code often warns that a k-mesh, which is shifted off Γ, lacks the crystal's symmetry. For 107 bulk crystals with that warning, the HSE06 gaps were within 0.1 eV of VASP's. Its effect on the slabs is untested.", "warnings": ["Nothing tests how far the two crystals would react in time, or whether this interface could be grown. Other faces, endings or oxygen contents can give very different values."], "caution": "Some of these results are doubtful; see the notes after them.", "substrate": {"formula": "PbSe", "space_group": "Fm-3m", "lattice_lengths_A": [6.145, 6.145, 6.145], "face": "(110)", "cells_in_the_ending": 1, "outer_planes_before_relaxing": "PbSe, PbSe at 2.2 Å", "on_the_relaxed_bare_face": "each element's outermost atom lies at a depth of 0.0 Å for Se and 0.0 Å for Pb", "hse06_gap_eV": 0.15, "r2scan_rvv10_gap_without_spin_orbit_coupling_eV": 0.57, "spin_orbit_coupling_included": true, "bare_ionisation_energy_eV": 4.62, "bare_electron_affinity_eV": 4.47}, "film": {"formula": "YB12", "space_group": "Fm-3m", "lattice_lengths_A": [7.488, 7.488, 7.488], "face": "(110)", "cells_in_the_ending": 1, "outer_planes_before_relaxing": "YB₂, B₅ at 0.9 Å, B₅ at 1.8 Å, YB₂ at 2.6 Å", "on_the_relaxed_bare_face": "each element's outermost atom lies at a depth of 0.0 Å for Y and 0.2 Å for B", "note": "The lattice lengths are the unstrained crystal's, and the bare levels the strained film's.", "bare_work_function_eV": 3.58}, "fit": "2 cells of YB₁₂(110) on 3 of PbSe(110), with [001] along [1-1-2], in 80.1 Å² and 170 atoms; the film is strained by +0.5% and +0.5% in the plane and +0.0% along its normal", "values": {"electron_barrier_eV": null, "hole_barrier_eV": null, "work_of_separation_J_per_m2": 1.54, "shortest_distance_across_A": 2.05, "interface_dipole_eV": null}, "standard_errors": {"electron_barrier_eV": null, "hole_barrier_eV": null, "interface_dipole_eV": null}, "definitions": {"electron_barrier_eV": "The substrate's conduction edge less the Fermi level.", "hole_barrier_eV": "The Fermi level less the substrate's valence edge.", "work_of_separation_J_per_m2": "The energy to part the interface into two relaxed slabs, with the film still strained.", "shortest_distance_across_A": "The shortest distance between an atom of the substrate and one of the film.", "interface_dipole_eV": "How far joining raises the film's levels against the substrate's, from where a common vacuum level puts them.", "standard_errors": "Rough allowances for tied endings, a field in a slab, charge in r²SCAN's bands or a semimetal's gap on the k-mesh. They aren't statistical, and leave out the method's own error."}, "search": ["the learned potential PET-MAD, with D3's dispersion, relaxed 30 placings of 3 pairs of endings, and has a work of separation of 1.62 J/m² for this one", "PbSe ends, before relaxing and in one cell of its face, in PbSe, PbSe at 2.2 Å", "YB₁₂ ends, before relaxing and in one cell of its face, in YB₂, B₅ at 0.9 Å, B₅ at 1.8 Å, YB₂ at 2.6 Å"], "other_endings": null, "bonding": "shortest distance across 2.05 Å (B–Se, the film's atom first); contacts within 1.17 times their covalent radii and 0.7 Å of both atoms' shortest: B–Se 6.2 per nm² at 2.05–2.17 Å, B–Pb 6.2 per nm² at 2.44–2.64 Å", "structure": {"cell_A": [[4.345, 6.145, 0.0], [-8.69, 6.145, 0.0], [0.0, 0.0, 46.08]], "symbols": "Pb Se Pb Se Pb Se Pb Se Pb Se Pb Se Pb Se Pb Se Pb Se Pb Se Pb Se Pb Se Pb Se Pb Se Pb Se Pb Se Pb Se Pb Se Pb Se Pb Se Pb Se Pb Se Pb Se Pb Se Pb Se Pb Se Pb Se Pb Se Pb Se Pb Se Pb Se Pb Se Pb Se B B B B B B B B B B Y B B B B B B B B B B B B Y B B B B B B B B B B B B Y B B B B B B B B B B B B Y B B B B B B B B B B B B Y B B B B B B B B B B B B Y B B B B B B B B B B B B Y B B B B B B B B B B B B Y B B", "substrate_atoms": 66, "positions_from_the_learned_potential_A": [[-4.34, 6.34, 6.59], [-4.35, 9.13, 6.55], [-2.18, 9.23, 8.5], [-2.17, 6.14, 8.52], [-4.34, 6.17, 10.9], [-4.34, 9.18, 10.91], [-2.17, 9.22, 12.99], [-2.17, 6.14, 12.99], [-4.35, 6.14, 15.16], [-4.35, 9.22, 15.16], [-2.17, 9.22, 17.33], [-2.17, 6.14, 17.33], [-4.35, 6.14, 19.5], [-4.35, 9.22, 19.5], [-2.17, 9.22, 21.68], [-2.17, 6.14, 21.68], [-4.35, 6.15, 23.97], [-4.35, 9.24, 24.02], [-2.15, 9.03, 26.07], [-2.16, 6.2, 25.91], [-4.28, 4.69, 28.24], [-4.12, 7.71, 28.72], [0.0, 0.2, 6.59], [-0.0, 2.99, 6.55], [2.17, 3.08, 8.5], [-6.52, 6.14, 8.52], [0.0, 0.03, 10.9], [0.0, 3.04, 10.91], [2.17, 3.07, 12.99], [-6.52, 6.14, 12.99], [0.0, 0.0, 15.16], [0.0, 3.07, 15.16], [2.17, 3.07, 17.33], [-6.52, 6.14, 17.33], [0.0, 0.0, 19.5], [0.0, 3.07, 19.5], [2.17, 3.07, 21.68], [-6.52, 6.14, 21.68], [4.34, 6.15, 23.99], [0.03, 3.11, 23.96], [-6.55, 8.99, 25.94], [-6.52, 6.21, 26.0], [-4.62, 10.8, 28.29], [-0.01, 1.63, 28.78], [0.0, 6.34, 6.59], [-0.0, 9.13, 6.55], [-2.18, 3.08, 8.5], [2.17, 6.14, 8.52], [0.0, 6.17, 10.9], [0.0, 9.18, 10.91], [-2.17, 3.07, 12.99], [2.17, 6.14, 12.99], [0.0, 6.14, 15.16], [-4.35, 3.07, 15.16], [-2.17, 3.07, 17.33], [2.17, 6.14, 17.33], [0.0, 6.14, 19.5], [-4.35, 3.07, 19.5], [-2.17, 3.07, 21.68], [2.17, 6.14, 21.68], [0.01, 6.16, 23.96], [-4.35, 3.11, 24.07], [-2.16, 2.97, 26.06], [2.16, 6.24, 25.96], [0.19, 4.97, 28.28], [-0.19, 7.85, 28.75], [-4.67, 4.94, 39.36], [-4.08, 8.06, 39.53], [0.42, 7.84, 39.35], [-3.06, 9.49, 39.53], [-1.36, 5.33, 39.35], [-4.2, 6.43, 38.82], [-4.13, 3.3, 38.92], [-1.56, 10.15, 38.81], [-2.94, 4.99, 38.92], [-0.19, 6.39, 38.63], [-2.14, 7.76, 37.81], [-5.69, 5.67, 38.02], [-2.76, 3.6, 37.88], [-0.09, 6.32, 36.9], [-4.26, 3.16, 36.99], [-4.24, 6.29, 37.0], [-2.85, 5.16, 36.99], [-5.79, 4.09, 37.0], [0.07, 7.84, 36.09], [-4.3, 7.77, 36.13], [-1.47, 5.65, 36.09], [-2.86, 9.8, 36.13], [-4.37, 4.73, 36.13], [-2.14, 3.15, 35.24], [-1.43, 7.26, 35.24], [-2.85, 8.26, 35.24], [-4.36, 4.73, 34.37], [-4.3, 7.78, 34.32], [0.01, 7.8, 34.31], [-2.87, 9.8, 34.32], [-1.45, 5.72, 34.31], [-4.29, 6.29, 33.47], [-4.35, 3.15, 33.49], [-5.81, 4.14, 33.47], [-2.85, 5.24, 33.48], [0.01, 6.25, 33.42], [-2.15, 7.77, 32.64], [-5.79, 5.74, 32.7], [-2.85, 3.67, 32.69], [0.03, 6.21, 31.66], [-4.28, 3.21, 31.69], [-4.39, 6.19, 31.67], [-2.89, 5.15, 31.67], [-5.77, 4.27, 31.65], [0.16, 7.84, 30.89], [-4.49, 7.72, 30.86], [-1.48, 5.61, 30.78], [-2.84, 9.94, 30.76], [-4.31, 4.7, 30.75], [-2.16, 3.1, 30.12], [-1.5, 7.21, 30.21], [-2.84, 8.34, 30.21], [-0.32, 1.87, 39.36], [0.27, 4.99, 39.53], [-3.92, 10.92, 39.35], [1.29, 6.42, 39.53], [-5.7, 8.41, 39.35], [0.15, 3.36, 38.82], [-8.48, 6.37, 38.92], [2.78, 7.08, 38.81], [-7.28, 8.06, 38.92], [-4.53, 9.46, 38.63], [2.21, 4.69, 37.81], [-1.35, 2.59, 38.02], [-7.11, 6.67, 37.88], [-4.43, 9.39, 36.9], [-8.61, 6.24, 36.99], [0.11, 3.21, 37.0], [-7.2, 8.23, 36.99], [-1.44, 1.02, 37.0], [-4.27, 10.91, 36.09], [0.05, 4.7, 36.13], [-5.82, 8.73, 36.09], [1.48, 6.73, 36.13], [-0.02, 1.66, 36.13], [-6.48, 6.23, 35.24], [2.92, 4.19, 35.24], [1.5, 5.19, 35.24], [-0.0, 1.65, 34.39], [0.03, 4.71, 34.33], [-4.33, 10.86, 34.31], [1.47, 6.75, 34.34], [-5.79, 8.79, 34.32], [0.05, 3.21, 33.49], [-0.01, 0.07, 33.49], [-1.47, 1.09, 33.52], [1.49, 2.16, 33.51], [-4.34, 9.32, 33.4], [2.19, 4.7, 32.72], [-1.45, 2.67, 32.71], [-7.2, 6.73, 32.71], [-4.34, 9.35, 31.64], [-8.59, 6.28, 31.69], [-0.05, 3.15, 31.71], [1.43, 2.07, 31.72], [-1.4, 1.16, 31.74], [-4.22, 10.94, 30.82], [-0.09, 4.63, 30.84], [-5.87, 8.75, 30.91], [1.55, 6.81, 30.93], [0.0, 1.65, 30.82], [-6.5, 6.3, 30.06], [2.87, 4.17, 30.37], [1.49, 5.24, 30.37]], "relaxed_positions_A": [[-4.34, 6.34, 6.59], [-4.35, 9.13, 6.55], [-2.18, 9.23, 8.5], [-2.17, 6.14, 8.52], [-4.34, 6.17, 10.9], [-4.34, 9.18, 10.91], [-2.17, 9.22, 12.99], [-2.17, 6.14, 12.99], [-4.35, 6.14, 15.16], [-4.35, 9.22, 15.16], [-2.17, 9.22, 17.33], [-2.17, 6.14, 17.33], [-4.35, 6.14, 19.5], [-4.35, 9.22, 19.5], [-2.17, 9.22, 21.68], [-2.17, 6.14, 21.68], [-4.34, 6.14, 23.98], [-4.35, 9.26, 24.02], [-2.15, 9.06, 26.04], [-2.14, 6.21, 25.93], [-4.26, 4.67, 28.24], [-4.12, 7.67, 28.72], [0.0, 0.2, 6.59], [-0.0, 2.99, 6.55], [2.17, 3.08, 8.5], [-6.52, 6.14, 8.52], [0.0, 0.03, 10.9], [0.0, 3.04, 10.91], [2.17, 3.07, 12.99], [-6.52, 6.14, 12.99], [0.0, 0.0, 15.16], [0.0, 3.07, 15.16], [2.17, 3.07, 17.33], [-6.52, 6.14, 17.33], [0.0, 0.0, 19.5], [0.0, 3.07, 19.5], [2.17, 3.07, 21.68], [-6.52, 6.14, 21.68], [4.34, 6.12, 23.98], [0.01, 3.11, 23.95], [-6.55, 8.99, 25.93], [-6.53, 6.19, 26.01], [-4.66, 10.75, 28.29], [-0.02, 1.58, 28.77], [0.0, 6.34, 6.59], [-0.0, 9.13, 6.55], [-2.18, 3.08, 8.5], [2.17, 6.14, 8.52], [0.0, 6.17, 10.9], [0.0, 9.18, 10.91], [-2.17, 3.07, 12.99], [2.17, 6.14, 12.99], [0.0, 6.14, 15.16], [-4.35, 3.07, 15.16], [-2.17, 3.07, 17.33], [2.17, 6.14, 17.33], [0.0, 6.14, 19.5], [-4.35, 3.07, 19.5], [-2.17, 3.07, 21.68], [2.17, 6.14, 21.68], [0.01, 6.14, 23.95], [-4.35, 3.12, 24.03], [-2.17, 2.99, 26.0], [2.16, 6.24, 25.96], [0.24, 4.97, 28.24], [-0.21, 7.8, 28.75], [-4.67, 4.94, 39.36], [-4.08, 8.05, 39.52], [0.42, 7.84, 39.35], [-3.06, 9.49, 39.52], [-1.36, 5.33, 39.35], [-4.2, 6.42, 38.82], [-4.14, 3.29, 38.92], [-1.57, 10.14, 38.81], [-2.94, 4.98, 38.92], [-0.19, 6.38, 38.63], [-2.14, 7.76, 37.8], [-5.7, 5.66, 38.02], [-2.77, 3.59, 37.88], [-0.09, 6.31, 36.9], [-4.27, 3.16, 36.99], [-4.25, 6.28, 37.0], [-2.86, 5.15, 36.99], [-5.79, 4.09, 36.99], [0.07, 7.83, 36.09], [-4.31, 7.76, 36.13], [-1.48, 5.65, 36.09], [-2.87, 9.79, 36.12], [-4.37, 4.73, 36.13], [-2.14, 3.15, 35.24], [-1.43, 7.26, 35.24], [-2.85, 8.26, 35.24], [-4.35, 4.71, 34.38], [-4.3, 7.76, 34.31], [-0.01, 7.77, 34.29], [-2.87, 9.8, 34.31], [-1.44, 5.73, 34.3], [-4.3, 6.27, 33.47], [-4.37, 3.13, 33.47], [-5.81, 4.15, 33.47], [-2.86, 5.24, 33.48], [0.02, 6.22, 33.4], [-2.16, 7.76, 32.61], [-5.8, 5.74, 32.7], [-2.86, 3.65, 32.69], [0.07, 6.16, 31.63], [-4.28, 3.21, 31.67], [-4.42, 6.16, 31.66], [-2.89, 5.12, 31.67], [-5.76, 4.3, 31.64], [0.14, 7.83, 30.89], [-4.47, 7.69, 30.86], [-1.5, 5.61, 30.79], [-2.82, 9.95, 30.75], [-4.31, 4.68, 30.75], [-2.16, 3.07, 30.08], [-1.53, 7.19, 30.19], [-2.84, 8.35, 30.19], [-0.33, 1.86, 39.36], [0.26, 4.98, 39.52], [-3.93, 10.91, 39.35], [1.28, 6.41, 39.52], [-5.71, 8.4, 39.35], [0.14, 3.35, 38.82], [-8.48, 6.36, 38.92], [2.78, 7.07, 38.81], [-7.29, 8.06, 38.92], [-4.54, 9.45, 38.63], [2.2, 4.68, 37.8], [-1.35, 2.59, 38.02], [-7.11, 6.66, 37.88], [-4.44, 9.38, 36.9], [-8.61, 6.23, 36.99], [0.1, 3.21, 37.0], [-7.2, 8.22, 36.99], [-1.45, 1.01, 36.99], [-4.28, 10.91, 36.09], [0.04, 4.69, 36.13], [-5.82, 8.72, 36.09], [1.48, 6.72, 36.12], [-0.03, 1.65, 36.13], [-6.49, 6.22, 35.24], [2.91, 4.18, 35.24], [1.49, 5.18, 35.24], [0.01, 1.63, 34.4], [0.03, 4.69, 34.32], [-4.34, 10.84, 34.29], [1.47, 6.74, 34.34], [-5.78, 8.8, 34.31], [0.04, 3.2, 33.49], [-0.02, 0.05, 33.48], [-1.46, 1.09, 33.52], [1.49, 2.16, 33.51], [-4.32, 9.29, 33.38], [2.19, 4.69, 32.71], [-1.46, 2.67, 32.72], [-7.2, 6.73, 32.73], [-4.33, 9.33, 31.61], [-8.57, 6.28, 31.69], [-0.08, 3.11, 31.7], [1.43, 2.06, 31.72], [-1.4, 1.18, 31.74], [-4.22, 10.94, 30.82], [-0.11, 4.6, 30.83], [-5.88, 8.74, 30.9], [1.56, 6.81, 30.93], [0.01, 1.62, 30.82], [-6.5, 6.32, 30.0], [2.86, 4.18, 30.38], [1.46, 5.23, 30.39]], "largest_force_eV_per_A": 0.025}, "notes_on_the_results": {"warnings": ["Spin–orbit coupling may close or invert PbSe's gap, so its edges may be out by a few tenths of an eV.", "The joined cell has rearranged, moving an atom of Se in PbSe by 1.6 Å, and another search could end elsewhere.", "The comparison with measurements had no search of the whole zone, and took every spin–orbit shift from r²SCAN, so it doesn't test how the edges of PbSe are found here."], "why_null": "Values of other_endings, electron_barrier_eV, hole_barrier_eV and interface_dipole_eV that aren't known to be sound are left out."}, "run_times": ["structure search with the learned potential PET-MAD and D3 (170 atoms): 602 s on 16 vCPUs (AMD EPYC).", "r²SCAN+rVV10 potentials and edges of a bulk crystal in our DFT code (2 atoms): 4 s on 16 vCPUs (AMD EPYC).", "HSE06 band edges of a bulk crystal in our DFT code (2 atoms): 6 s on 16 vCPUs (AMD EPYC).", "r²SCAN+rVV10 relaxation of a slab in our DFT code, 7 runs (66 to 170 atoms): 77 to 809 s each on 16 vCPUs (Intel Xeon).", "r²SCAN+rVV10 single point of a slab in our DFT code, 7 runs (66 to 170 atoms): 35 to 768 s each on 16 vCPUs (Intel Xeon).", "HSE06 band edges of PbSe, at listed points and over the zone, in our DFT code (2 atoms): 9 s on 16 vCPUs (Intel Xeon).", "HSE06 band edges of PbSe over the zone, without and with spin–orbit coupling, each started from r²SCAN, in our DFT code (2 atoms): 41 s on 16 vCPUs (Intel Xeon)."]}